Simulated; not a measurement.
{"property": "segregation of a dopant, solute or vacancy to a planar fault", "host": "RuAl", "host_structure": "B2", "fault": "antiphase boundary on (1 1 0), with a shift of 1/2[1 -1 1]", "guest": "Ni on a site of Al", "series": ["Guests on sites of Al at the antiphase boundary on (1 1 0), with a shift of 1/2[1 -1 1] in B2 RuAl"], "definition": "A segregation energy is that of the cell with the guest at a site, less that with it at the reference, 11.6 Å from the fault's middle. A negative one means that the fault binds the guest. As the clean fault relaxed, its two sides moved 0.6 Å sideways from the ideal structure's.", "method": "r²SCAN, with plane waves and PAW, in a fixed periodic cell of 132 sites, in which the faults lie 23 Å apart and the guest 8.4 Å from its images. The learned potential PET-MAD, which knows no charge, relaxed 15 starts, with the guest or its neighbours pushed off each site. r²SCAN relaxed every atom, from each ideal site, keeping each start's symmetry. The plane waves faded out smoothly about a cutoff of 480 eV, with Gaussian smearing of 0.2 eV, and energies are taken to zero width. It was relaxed on 3×3×1 k-points, and its energy is on 9×8×2. The DFT code's search for lower electronic states ran on each final structure, on the coarser mesh, and included magnetic ones. PBEsol and RPBE repeated the main sites as single points on r²SCAN's structures, at 360 and 360 eV. The structures were scaled by 0.998 for PBEsol and 1.013 for RPBE, which brings the pure host to that functional's own volume. There is no spin–orbit coupling, and no vibration or temperature. Neighbours are listed out to 3.15 Å, or to 1.22 times the nearest one's distance if that is more.", "known_errors": "These segregation energies haven't been checked against measurements. Wider or longer cells, or denser k-meshes, moved the energies of ten substitutional solutes in nonmagnetic elemental metals by 0.005 eV (5%) on average, and at most by 0.02. Larger cells weren't tried in compounds. A search with three times the starts and no symmetry changed one of 13 cases drawn at random, none of them an interstitial, by over 0.01 eV. That was Ni in TiN, by 0.06, which can leave its site in several directions. A metal's expansion is an estimate, corrected by the finer mesh's stress and a guessed stiffness, and can differ by 0.05 Å from its relaxed structure's.", "segregation_energy_on_the_site_nearest_the_fault's_middle_eV": {"r2SCAN": -0.207, "PBEsol": -0.249, "RPBE": -0.235}, "agreement": "The methods agree on the sign. They span 0.042, or 18% of their mean size.", "sites": [{"height_ang": -1.13, "segregation_energy_eV": {"r2SCAN": -0.207, "PBEsol": -0.249, "RPBE": -0.235}, "r2SCAN": {"without_the_guest": {"neighbours_ang": "2 Ru at 2.525, 2 Ru at 2.578, 2 Ru at 2.598, 1 Ru at 2.761, 2 Al at 2.876, 1 Al at 2.922, 1 Al at 2.974, 2 Al at 2.983"}, "neighbours_ang": "1 Ru at 2.553, 1 Ru at 2.559, 2 Ru at 2.566, 2 Ru at 2.583, 1 Ru at 2.639, 1 Al at 2.651, 1 Al at 2.658, 2 Al at 2.987, 1 Al at 3.080, 1 Al at 3.134", "move_off_the_site_ang": 0.2, "segregation_on_the_coarser_mesh_eV": -0.186}}, {"height_ang": -3.19, "segregation_energy_eV": {"r2SCAN": 0.091, "PBEsol": 0.061, "RPBE": 0.048}, "r2SCAN": {"without_the_guest": {"neighbours_ang": "2 Ru at 2.574, 4 Ru at 2.583, 2 Ru at 2.670, 1 Al at 2.922, 1 Al at 2.965, 2 Al at 2.976, 2 Al at 2.983"}, "neighbours_ang": "2 Ru at 2.537, 4 Ru at 2.552, 1 Ru at 2.642, 1 Ru at 2.647, 1 Al at 2.908, 1 Al at 2.953, 4 Al at 2.989", "move_off_the_site_ang": 0.01, "segregation_on_the_coarser_mesh_eV": 0.107}}, {"height_ang": -5.28, "segregation_energy_eV": {"r2SCAN": 0.056}, "r2SCAN": {"without_the_guest": {"neighbours_ang": "4 Ru at 2.583, 4 Ru at 2.588, 1 Al at 2.965, 2 Al at 2.979, 3 Al at 2.984"}, "neighbours_ang": "3 Ru at 2.541, 3 Ru at 2.546, 2 Ru at 2.567, 1 Al at 2.975, 3 Al at 2.983, 2 Al at 2.989", "move_off_the_site_ang": 0.02, "segregation_on_the_coarser_mesh_eV": 0.037}}, {"height_ang": -9.5, "segregation_energy_eV": {"r2SCAN": -0.008}, "r2SCAN": {"without_the_guest": {"neighbours_ang": "8 Ru at 2.583, 4 Al at 2.983, 2 Al at 2.987"}, "neighbours_ang": "4 Ru at 2.543, 4 Ru at 2.547, 5 Al at 2.989, 1 Al at 2.992", "move_off_the_site_ang": 0.0, "segregation_on_the_coarser_mesh_eV": -0.024}}, {"height_ang": -11.61, "role": "the reference", "stands_at_eV": 0.0, "r2SCAN": {"without_the_guest": {"neighbours_ang": "8 Ru at 2.584, 6 Al at 2.982"}, "neighbours_ang": "8 Ru at 2.546, 6 Al at 2.988", "move_off_the_site_ang": 0.0}}], "relaxation_volume_at_the_reference_from_the_cell's_pressure_r2SCAN_ang3": -2.3, "clean_fault_r2SCAN": {"energy_mJ_per_m2": 610, "expansion_along_the_normal_ang": 0.17, "volume_for_each_site_ang3": 13.37}, "perfect_crystal_r2SCAN": {"space_group": "Pm-3m (221)", "unstrained_cell_to_which_the_indices_refer": {"a_ang": 2.983, "b_ang": 2.983, "c_ang": 2.983, "alpha": 90.0, "beta": 90.0, "gamma": 90.0}, "bulk_modulus_at_fixed_shape_and_sites_GPa": 220}, "structures_r2SCAN": {"about": "The atoms are those nearest the guest, in Å from it, with z along the fault's normal.", "cell_ang": [[0.0, 8.438, 0.0], [-8.95, 0.0, 0.0], [-1.492, 0.559, 23.374]], "at_a_height_of_-1.13_ang": ["Ni 0.000 0.000 0.000", "Ru 1.463 -2.092 -0.053", "Ru -1.468 -2.095 -0.054", "Ru 1.486 2.089 -0.078", "Ru -1.485 2.092 -0.079", "Ru 1.439 -0.034 -2.144", "Ru -1.441 -0.034 -2.146", "Ru -0.004 -1.643 2.065", "Al 1.458 0.455 2.167", "Al -1.470 0.456 2.167", "Al -2.981 0.000 -0.174", "Al 2.983 -0.002 -0.174", "Al -0.001 2.085 -2.266", "Al -0.001 -2.169 -2.263", "Ru -0.004 2.594 2.027", "Ru 2.976 -1.624 2.050", "Ru -2.987 -1.625 2.049", "Al 0.000 -4.213 -0.185", "Ru -0.006 0.500 4.232", "Al -2.988 2.063 -2.267", "Al 2.987 2.064 -2.267", "Al 2.983 -2.140 -2.261", "Al -2.984 -2.139 -2.261", "Al 0.000 -0.034 -4.326", "Ru 2.958 2.589 2.032", "Ru -2.970 2.590 2.034", "Al 1.475 -3.741 2.207", "Al -1.487 -3.741 2.207"], "at_the_reference": ["Ni 0.000 0.000 0.000", "Ru -1.471 -0.001 2.076", "Ru 1.471 0.001 -2.076", "Ru 1.472 -2.077 0.000", "Ru 1.472 2.077 0.002", "Ru -1.472 -2.077 -0.002", "Ru -1.472 2.077 0.000", "Ru 1.475 -0.002 2.076", "Ru -1.475 0.002 -2.076", "Al -0.001 -2.115 -2.108", "Al 0.001 2.115 2.108", "Al 0.000 -2.118 2.107", "Al 0.000 2.118 -2.107", "Al 2.989 0.000 0.000", "Al -2.989 0.000 0.000", "Al 2.980 -2.105 -2.100", "Al 2.979 2.108 -2.100", "Al -2.979 -2.108 2.100", "Al -2.980 2.105 2.100", "Al 0.002 0.000 4.212", "Al -0.002 0.000 -4.212", "Al 2.982 -2.108 2.100", "Al 2.983 2.105 2.101", "Al -2.983 -2.105 -2.101", "Al -2.982 2.108 -2.100", "Al 0.000 4.219 0.000"]}, "run_times": ["r²SCAN relaxation of the perfect crystal, in the DFT code (2 atoms): 15 s on 8 vCPUs (AMD EPYC).", "a search of a boundary's structures on the learned potential PET-MAD (22 atoms): 35 s on 16 vCPUs (Intel Xeon).", "r²SCAN relaxation of a fault, with single points of it and of the perfect crystal, in the DFT code (22 atoms): 581 s on 16 vCPUs (AMD EPYC).", "a search of a guest's sites and forms on the learned potential PET-MAD (132 atoms): 55 s on 16 vCPUs (AMD EPYC).", "r²SCAN runs of the wide cell without a guest, in the DFT code, 2 runs (132 atoms): 355 to 456 s each on 16 vCPUs (AMD EPYC).", "r²SCAN relaxation and single point of a guest at one site, in the DFT code, 4 runs (132 atoms): 739 to 1,634 s each on 32 vCPUs (AMD EPYC, Intel Xeon).", "r²SCAN relaxation and single point of a guest at one site, in the DFT code (132 atoms): 1,612 s on 16 vCPUs (AMD EPYC).", "PBEsol search for the perfect crystal's volume, in the DFT code (2 atoms): 6 s on 8 vCPUs (AMD EPYC).", "PBEsol single points on r²SCAN's structures, in the DFT code, 3 runs (132 atoms): 344 to 687 s each on 16 vCPUs (AMD EPYC, Intel Xeon).", "RPBE search for the perfect crystal's volume, in the DFT code (2 atoms): 9 s on 8 vCPUs (AMD EPYC).", "RPBE single points on r²SCAN's structures, in the DFT code, 3 runs (132 atoms): 697 to 1,127 s each on 16 vCPUs (Intel Xeon)."]}